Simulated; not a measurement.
{"material": "amorphous Si₉₂Al₈ oxide", "family": "silicate, aluminate and oxynitride glasses", "design": {"Al": 8, "Mg": 0, "Sr": 0, "La": 0, "Y": 0, "Sc": 0, "Ta": 0, "Ti": 0, "nitrogen": 0}, "nominal_atomic_percent": {"Si": 31.08, "Al": 2.7, "O": 66.22}, "method": "One small cell of this glass, which a learned potential quenched from the melt. r²SCAN in the DFT code relaxed the atoms without spin, in a cell whose volume the potential had set, and HSE06 was run on the result. A gap lies between a cell's highest filled and lowest empty levels at Γ, so tail and defect states count. The formation energy is from the elements' crystals and O₂ and N₂ molecules, with no correction. The quench is many orders of magnitude faster than any real melt's, and the glass has no hydrogen or pores, so a deposited film may be denser or lighter. This composition may crystallise or unmix when it is really melted.", "check_against_measurements": "None of these values has been checked against measurements.", "atoms_in_the_cell": {"Al": 2, "O": 53, "Si": 25}, "shows_crystalline_order": false, "formation_energy_ev_per_atom": -2.92, "r2scan_gap_ev": 4.971, "hse06_gap_ev": 6.089, "relaxation": {"converged": true, "steps": 7, "energy_change_ev": -0.11, "largest_force_left_ev_per_angstrom": 0.023}, "structure_from_the_learned_potential": {"cubic_cell_side_angstrom": 10.676, "positions_angstrom": {"Al": [[0.85, 4.311, 6.067], [3.062, 7.466, 10.109]], "O": [[6.111, 10.466, 8.638], [9.133, 2.903, 3.919], [8.607, 4.123, 8.494], [0.553, 2.9, 7.061], [2.375, 5.075, 6.432], [4.276, 1.137, 9.891], [7.678, 6.069, 7.182], [4.502, 7.586, 0.403], [8.427, 0.935, 5.445], [2.357, 1.211, 6.204], [7.718, 9.42, 1.204], [6.912, 6.473, 0.737], [4.971, 5.397, 1.962], [8.183, 9.748, 7.099], [8.685, 1.461, 8.175], [0.86, 3.84, 4.371], [8.302, 0.605, 2.784], [0.48, 4.471, 10.661], [7.909, 3.605, 6.118], [0.849, 9.722, 2.2], [8.965, 4.917, 1.388], [10.146, 9.826, 10.636], [7.939, 8.669, 9.392], [4.416, 2.966, 2.867], [1.893, 0.495, 0.383], [8.988, 2.74, 10.546], [2.513, 4.555, 1.864], [9.305, 7.434, 0.615], [2.13, 9.96, 4.489], [3.994, 9.842, 6.458], [8.226, 6.918, 2.993], [2.649, 3.041, 10.432], [10.637, 2.941, 1.91], [5.783, 7.841, 2.689], [3.783, 5.199, 4.242], [6.575, 2.453, 9.106], [0.629, 1.297, 3.714], [4.294, 0.913, 4.557], [6.796, 0.883, 0.289], [10.071, 5.215, 6.454], [6.51, 2.347, 4.304], [10.067, 9.839, 4.333], [6.542, 6.999, 5.018], [5.109, 5.52, 6.61], [10.65, 0.327, 6.948], [3.495, 8.085, 8.514], [2.661, 5.766, 10.143], [7.502, 9.239, 4.238], [3.664, 7.379, 5.908], [5.957, 8.114, 7.363], [1.812, 8.535, 10.673], [5.767, 0.551, 2.533], [1.847, 1.216, 8.679]], "Si": [[3.666, 5.726, 5.784], [7.029, 7.761, 3.703], [5.468, 6.845, 1.41], [8.59, 10.402, 4.116], [9.916, 3.773, 0.745], [0.799, 10.379, 3.653], [2.674, 1.484, 10.035], [7.061, 9.255, 8.185], [1.174, 1.459, 7.251], [2.099, 4.502, 0.253], [1.032, 9.784, 0.581], [4.101, 8.388, 7.106], [9.058, 0.44, 7.017], [0.042, 2.799, 3.499], [8.812, 8.887, 0.095], [8.665, 4.772, 7.026], [5.213, 1.72, 3.531], [3.195, 0.122, 5.399], [3.876, 4.518, 2.76], [5.869, 1.075, 9.647], [7.115, 0.184, 1.693], [8.203, 2.71, 9.122], [8.366, 6.396, 1.441], [6.331, 6.586, 6.533], [7.959, 2.565, 4.917]]}}, "structure_relaxed_by_dft": {"cubic_cell_side_angstrom": 10.676, "positions_angstrom": {"Al": [[0.839, 4.346, 6.054], [3.055, 7.451, 10.128]], "O": [[6.114, 10.499, 8.605], [9.145, 2.936, 3.986], [8.648, 4.127, 8.506], [0.542, 2.913, 7.027], [2.35, 5.139, 6.444], [4.299, 1.146, 9.902], [7.654, 6.052, 7.216], [4.486, 7.606, 0.437], [8.456, 0.913, 5.444], [2.354, 1.26, 6.125], [7.738, 9.405, 1.251], [6.89, 6.48, 0.749], [4.955, 5.395, 1.977], [8.207, 9.744, 7.13], [8.693, 1.474, 8.161], [0.881, 3.855, 4.366], [8.303, 0.618, 2.785], [0.483, 4.471, 0.012], [7.858, 3.581, 6.158], [0.846, 9.753, 2.176], [8.934, 4.901, 1.374], [10.129, 9.818, 10.635], [7.898, 8.693, 9.427], [4.425, 2.959, 2.899], [1.887, 0.491, 0.33], [9.009, 2.728, 10.542], [2.512, 4.52, 1.885], [9.304, 7.415, 0.598], [2.119, 9.946, 4.476], [3.93, 9.86, 6.494], [8.237, 6.923, 2.974], [2.646, 3.036, 10.435], [10.61, 2.927, 1.931], [5.773, 7.82, 2.716], [3.782, 5.182, 4.259], [6.59, 2.473, 9.126], [0.618, 1.302, 3.749], [4.31, 0.85, 4.527], [6.846, 0.84, 0.252], [10.023, 5.213, 6.401], [6.514, 2.302, 4.321], [10.067, 9.812, 4.3], [6.605, 6.992, 5.034], [5.094, 5.544, 6.613], [0.0, 0.331, 6.96], [3.507, 8.045, 8.511], [2.679, 5.749, 10.178], [7.496, 9.249, 4.21], [3.683, 7.402, 5.875], [5.964, 8.128, 7.363], [1.786, 8.518, 10.667], [5.766, 0.572, 2.478], [1.916, 1.24, 8.618]], "Si": [[3.65, 5.74, 5.779], [7.045, 7.753, 3.695], [5.446, 6.841, 1.423], [8.599, 10.403, 4.106], [9.918, 3.771, 0.755], [0.796, 10.384, 3.639], [2.686, 1.492, 10.01], [7.056, 9.264, 8.19], [1.191, 1.489, 7.212], [2.104, 4.491, 0.275], [1.031, 9.784, 0.556], [4.057, 8.384, 7.1], [9.083, 0.434, 7.029], [0.046, 2.809, 3.527], [8.811, 8.873, 0.113], [8.649, 4.764, 7.024], [5.219, 1.701, 3.524], [3.174, 0.115, 5.384], [3.87, 4.512, 2.775], [5.882, 1.092, 9.644], [7.13, 0.18, 1.686], [8.219, 2.717, 9.124], [8.352, 6.391, 1.424], [6.327, 6.586, 6.54], [7.956, 2.561, 4.941]]}}, "run_times": ["a learned potential's quench at 7 K/ps in LAMMPS, 4 melts to a run, 4 runs (400 to 402 atoms): 4,556 to 4,609 s each on 4 vCPUs (AMD EPYC).", "a learned potential's quench of 6 small cells in LAMMPS (80 atoms): 257 s on 4 vCPUs (AMD EPYC).", "r²SCAN relaxation, 6 runs (80 atoms): 20 to 43 s each on 16 vCPUs (AMD EPYC, Intel Xeon).", "r²SCAN single point, 6 runs (80 atoms): 8 to 25 s each on 16 vCPUs (AMD EPYC, Intel Xeon).", "HSE06 single point, 6 runs (80 atoms): 15 to 28 s each on 16 vCPUs (AMD EPYC)."]}